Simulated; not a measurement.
{"formula": "La3GaCrS7", "space_group": "P6_3", "property": "altermagnetism and spin splitting", "method": {"name": "r²SCAN", "program": "dft", "known_error": "Its classing of a given order agreed with a second analysis for all 137 antiferromagnets in our tests, so it is as sure as the calculated order and structure."}, "notes": ["In the calculated order, spins are opposed in half of the Cr–Cr pairs at 3.02 Å. The real crystal's pattern can be another.", "The remaining notes are on the crystal's structure and ground state.", "r²SCAN can choose the wrong magnetic order, or give one to a crystal that really has none."], "caution": "The crystal's structure or ground state is in some doubt; see the notes after the results.", "values": {"is_altermagnet": false, "largest_spin_moment_within_a_sphere_μB": 3.36}, "structure": {"cell": {"a": 10.251, "c": 6.046}, "sites": [["La", "6c", 0.1391, 0.3739, 0], ["Ga", "2b", "1/3", "2/3", 0.4188], ["Cr", "2a", 0, 0, 0.2884], ["S", "2b", "1/3", "2/3", 0.7878], ["S", "6c", 0.0858, 0.228, 0.539], ["S", "6c", 0.1, 0.5825, 0.2719]], "relaxed_in": "r²SCAN", "starting_structure": "a guess, made by putting other elements into another crystal's structure, and relaxing or resizing it with learned potentials"}, "ground_state": {"method": "r²SCAN", "program": "dft", "energy_above_hull_meV_per_atom": 0, "magnetic_order": "antiferromagnetic"}, "notes_on_the_results": {"notes": ["It isn't an altermagnet, since a translation takes one spin's atoms to the other's, which makes the two spins' bands the same at every k-point. Of the orders that were searched, the best altermagnet lies 149 meV per Cr higher. That compares the best order of each sort on the structure and k-points of the search's rougher runs, and so leaves out what each gains by relaxing.", "The remaining notes are on the crystal's structure and ground state.", "In its magnetic order, a distortion shifts atoms by up to 0.01 Å, which is averaged out in the structure that is given.", "Without a U, the gap in r²SCAN of a compound with moments on an open d shell can be several times too narrow."]}}